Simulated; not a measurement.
{"property": "how strain changes a point defect's energies", "host": "germanium", "formula": "Ge", "defect": "Tc on a site of Ge", "symbol": "Tc_Ge", "method": "Plane-wave PAW DFT, in a supercell of 256 sites with one k-point away from Γ, Gaussian smearing of 0.01 eV and no symmetry, at 0 K and without vibrations, dispersion or spin–orbit coupling. Each charge starts from its own lowest site, structure and spin, which a search of many sites, rebonded shapes and random moves had found in r²SCAN and HSE06, without strain. HSE06 relaxed the atoms to 0.005 eV/Å without strain, and to 0.01 at each strain of the series. DD-r²SCAN and r²SCAN each moved the atoms again, without strain. Each method has its own lattice and elastic constants, and its cutoff's middle is 390 eV in HSE06, 570 eV in DD-r²SCAN and 570 eV in r²SCAN. DD-r²SCAN is a dielectric-dependent global hybrid on r²SCAN, whose 5.8% of exact exchange is the inverse of r²SCAN's optical permittivity. Each relaxed cell was searched for lower electronic states, with an open shell's net spin held. A strained one starts from the unstrained structure and magnetic order, so another form may come lower under strain. Dipoles come from the stress less the perfect supercell's, averaged over the defect's own symmetry. Charged formation energies have Kumagai and Oba's correction, with r²SCAN's static permittivity and its slope in the strain. Their dipoles take the band edge's own slope, in place of the program's estimated offset.", "known_error": "Against measurements, and as a share of their mean size, HSE06 missed the volumes of 12 dopants in Si, Ge, GaAs and diamond by 20% on average, the pressure shifts of 16 levels in Si, Ge, GaAs and InP by 19%, and the traceless dipoles of 6 defects in Si and diamond by 26%, with every clear sign right. Most of those levels' shifts are largely the band's own. No other host was checked, and so no oxide or nitride.", "definitions": "Strain and stress are positive in tension. The conventional cell's a lies along x and its b in the plane of x and y, and tensors are listed as xx, yy, zz, yz, xz and xy. The elastic dipole is minus the formation energy's slope in the strain, with the atoms' chemical potentials fixed. The relaxation volume is that energy's slope in the pressure, where 1 Å³ is 6.24 meV/GPa. It's the crystal's change of volume at a fixed number of sites. An atom's listed neighbours are only its nearest, and may leave out bonds that are over about a tenth longer. A charged defect's values depend on where its electrons go, and have the Fermi level tied to the valence band's top unless they name the conduction band. Where a strain splits either edge, dipoles and slopes take its mean, while the series takes the highest valence state and the lowest conduction one. Germanium's gap and conduction edge are taken at L, as in the real crystal, though a method can put Γ lower. Under biaxial strain the crystal is a film on the named plane with a free face, and under uniaxial stress a bar along the named direction with free sides, both by linear elasticity. Slopes are for the printed orientation under each equivalent plane or direction. The series takes at each sign the one that lowers the energy most, as if the defect could turn. Each charge is oriented and turned by itself, so the difference of two charges' printed slopes needn't be a level's.", "notes": ["In this host relaxation volumes, and the slopes that follow from them, depend on the supercell's size. In r²SCAN a larger supercell changed 9 of 13 tested states' relaxation volumes in this host by 12 to 36%."], "host_crystal": {"space_group": "Fd-3m", "a_b_c_Å": {"HSE06": [5.686, 5.686, 5.686], "DD-r²SCAN": [5.667, 5.667, 5.667], "r²SCAN": [5.676, 5.676, 5.676]}, "volume_per_atom_Å3": {"HSE06": 22.98, "DD-r²SCAN": 22.75, "r²SCAN": 22.86}, "bulk_modulus_GPa": {"HSE06": 72, "DD-r²SCAN": 74, "r²SCAN": 72}, "elastic_constants_in_HSE06_GPa": {"C11": 128, "C12": 44, "C44": 68}, "band_gap_eV": {"HSE06": 0.74, "DD-r²SCAN": 0.67, "r²SCAN": 0.43}, "gap_under_pressure_meV_per_GPa": {"HSE06": 50.6, "DD-r²SCAN": 48.4, "r²SCAN": 46.5}, "dipole_to_add_per_unit_charge_for_the_conduction_band_in_HSE06_eV": [3.7, 3.7, 3.7, 0.0, 0.0, 0.0]}, "states": [{"charge": 0, "net_spin_μB": 1, "structure_in_HSE06": {"point_group_within_0.04_Å": "-42m", "in_words": "One Tc has 4 Ge at 2.43 Å, and lies on a site of Ge, which in the perfect crystal has 4 neighbours at a mean 2.46 Å. The largest moments, in μB, are 1.01 on Tc.", "nearest_atoms_Å": ["Tc 0.00 0.00 0.00", "Ge 1.41 -1.39 -1.41", "Ge -1.41 1.39 -1.41", "Ge -1.41 -1.39 1.41", "Ge 1.41 1.39 1.41"]}, "Bader_charges_and_volumes_in_HSE06": "Tc +0.00 e and 23.8 Å³", "elastic_dipole_eV": {"HSE06": [-0.5, 0.3, -0.5, 0.0, 0.0, 0.0], "DD-r²SCAN": [-0.3, 0.6, -0.3, 0.0, 0.0, 0.0], "r²SCAN": [-0.3, 0.5, -0.3, 0.0, 0.0, 0.0]}, "relaxation_volume_Å3": {"HSE06": -0.5, "DD-r²SCAN": 0.0, "r²SCAN": -0.1}, "slopes_of_the_formation_energy": {"meV_per_%_of_biaxial_strain": {"(0 0 1), (1 0 0)": {"HSE06": -2, "DD-r²SCAN": -5, "r²SCAN": -4}, "(0 1 0)": {"HSE06": 13, "DD-r²SCAN": 11, "r²SCAN": 10}}, "meV_per_%_of_strain_under_uniaxial_stress": {"[1 1 0], [1 -1 0], [0 1 1], [0 1 -1]": {"HSE06": -1, "DD-r²SCAN": -3, "r²SCAN": -2}, "[1 0 -1], [1 0 1]": {"HSE06": 6, "DD-r²SCAN": 5, "r²SCAN": 5}}}}, {"charge": -1, "net_spin_μB": 0, "structure_in_HSE06": {"point_group_within_0.04_Å": "-43m", "in_words": "One Tc has 4 Ge at 2.39 Å, and lies on a site of Ge, which in the perfect crystal has 4 neighbours at a mean 2.46 Å.", "nearest_atoms_Å": ["Tc 0.00 0.00 0.00", "Ge 1.38 -1.38 -1.38", "Ge -1.38 1.38 -1.38", "Ge -1.38 -1.38 1.38", "Ge 1.38 1.38 1.38"]}, "Bader_charges_and_volumes_in_HSE06": "Tc -0.06 e and 23.4 Å³", "elastic_dipole_eV": {"HSE06": [-0.6, -0.6, -0.6, 0.0, 0.0, 0.0], "DD-r²SCAN": [-0.4, -0.4, -0.4, 0.0, 0.0, 0.0], "r²SCAN": [-0.5, -0.5, -0.5, 0.0, 0.0, 0.0]}, "relaxation_volume_Å3": {"HSE06": -1.3, "DD-r²SCAN": -0.9, "r²SCAN": -1.2}, "relaxation_volume_with_the_Fermi_level_at_the_conduction_band_Å3": {"HSE06": -9.4, "DD-r²SCAN": -8.7, "r²SCAN": -8.6}, "slopes_of_the_formation_energy": {"meV_per_%_of_biaxial_strain": {"(0 0 1), (0 1 0), (1 0 0)": {"HSE06": 8, "DD-r²SCAN": 6, "r²SCAN": 7}}, "meV_per_%_of_strain_under_uniaxial_stress": {"[1 1 0], [1 -1 0], [1 0 -1], [0 1 1], [1 0 1], [0 1 -1]": {"HSE06": 4, "DD-r²SCAN": 3, "r²SCAN": 3}}}}], "levels": [{"transition": "(0/-1)", "notes": ["In r²SCAN it lies outside the gap."], "above_the_valence_band_eV": {"HSE06": 0.11, "DD-r²SCAN": 0.05, "r²SCAN": -0.07}, "growth_of_its_distance_from_the_valence_band_meV_per_GPa": {"HSE06": -5, "DD-r²SCAN": -6, "r²SCAN": -7}, "growth_of_its_distance_from_the_conduction_band_meV_per_GPa": {"HSE06": 55, "DD-r²SCAN": 54, "r²SCAN": 53}}], "agreement_of_the_methods": "Each of the defect's volumes and slopes has 3 methods. Of the 5 that aren't close to zero, they agree on every sign, and their range is a median 21% of the largest size. They agree on the order of the charges' volumes.", "series_in_HSE06": {"hydrostatic_pressure": {"volume_change_%": [-1.5, 0.0, 1.5], "pressure_GPa": [1.13, 0.0, -1.04], "band_gap_eV": [0.796, 0.74, 0.686], "charge_0": {"change_in_formation_energy_meV": [-3, 0, 4], "mean_distance_from_Tc_to_its_4_nearest_Ge_Å": [2.418, 2.427, 2.435]}, "charge_-1": {"change_in_formation_energy_meV": [-9, 0, 9], "mean_distance_from_Tc_to_its_4_nearest_Ge_Å": [2.382, 2.389, 2.398]}, "(0/-1)_above_the_valence_band_eV": [0.102, 0.107, 0.112]}, "biaxial_strain_on_(0 0 1)_unless_another_is_named": {"strain_%": [-2.0, -1.0, 0.0, 1.0, 2.0], "stress_GPa": [-3.05, -1.47, 0.0, 1.36, 2.62], "volume_change_per_unit_strain": 1.3, "band_gap_eV": [0.715, 0.735, 0.74, 0.598, 0.45], "rise_of_the_valence_top_beyond_its_mean_slope_meV": [101, 48, 0, 91, 179], "what_spin–orbit_coupling_would_add_to_that_rise_meV": [1, 0, 0, -35, -54], "charge_0": {"plane": ["(0 1 0)", "(0 1 0)", null, "(0 0 1)", "(0 0 1)"], "change_in_formation_energy_meV": [-47, -18, 0, -5, -17], "mean_distance_from_Tc_to_its_4_nearest_Ge_Å": [2.412, 2.419, 2.427, 2.435, 2.443]}, "charge_-1": {"change_in_formation_energy_meV": [-128, -58, 0, -85, -170], "mean_distance_from_Tc_to_its_4_nearest_Ge_Å": [2.375, 2.382, 2.389, 2.397, 2.404]}, "(0/-1)_above_the_valence_band_eV": [0.026, 0.066, 0.107, 0.028, -0.046], "notes": ["At +2%, (0/-1) lies in the valence band, so the charge 0 isn't stable in the gap there, though the supercell holds it."]}, "uniaxial_stress_along_[1 1 0]_unless_another_is_named": {"strain_%": [-1.0, 0.0, 1.0], "stress_GPa": [-1.42, 0.0, 1.35], "volume_change_per_unit_strain": 0.64, "band_gap_eV": [0.639, 0.74, 0.616], "rise_of_the_valence_top_beyond_its_mean_slope_meV": [68, 0, 44], "what_spin–orbit_coupling_would_add_to_that_rise_meV": [-27, 0, -12], "charge_0": {"direction": ["[1 0 -1]", null, "[1 1 0]"], "change_in_formation_energy_meV": [-9, 0, -3], "mean_distance_from_Tc_to_its_4_nearest_Ge_Å": [2.423, 2.427, 2.431]}, "charge_-1": {"change_in_formation_energy_meV": [-73, 0, -41], "mean_distance_from_Tc_to_its_4_nearest_Ge_Å": [2.386, 2.389, 2.393]}, "(0/-1)_above_the_valence_band_eV": [0.043, 0.107, 0.069]}}, "run_times": ["HSE06 relaxation and search for lower states of the perfect supercell, in the DFT code (256 atoms): 84 s on one H200.", "HSE06 relaxation and search for lower states, in the DFT code, 2 runs (256 atoms): 111 to 294 s each on one H100.", "HSE06 relaxations and searches for lower states under strain of the perfect supercell, in the DFT code, 5 runs (256 atoms): 146 to 286 s each on one H200.", "HSE06 relaxations and searches for lower states under strain, in the DFT code, 2 runs (256 atoms): 866 to 2,233 s each on one H100.", "DD-r²SCAN relaxation and search for lower states of the perfect supercell, in the DFT code (256 atoms): 132 s on one H200.", "DD-r²SCAN relaxation and search for lower states, in the DFT code, 2 runs (256 atoms): 179 to 334 s each on one H100.", "r²SCAN relaxation and search for lower states of the perfect supercell, in the DFT code (256 atoms): 295 s on 32 vCPUs (AMD EPYC).", "r²SCAN relaxation and search for lower states, in the DFT code, 2 runs (256 atoms): 1,340 to 3,859 s each on 32 vCPUs (AMD EPYC 9755)."]}